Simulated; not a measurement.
{"subject": "Diffusion of Mg along the Σ11 (113)[1-10] symmetric tilt boundary of Rh (fcc)", "series": ["Solutes and the host's own atoms diffusing along the Σ11 (113)[1-10] symmetric tilt boundary of Rh (fcc), in which the moving element changes", "Diffusion of Mg along grain boundaries of Rh (fcc), in which the boundary changes", "Diffusion of Mg along the Σ11 (113)[1-10] symmetric tilt boundary of metals, in which the host changes"], "method": "Plane-wave PAW r²SCAN, at a cutoff of 450 eV, with no spin–orbit coupling, zero-point energy, tunnelling or entropy. The periodic cell has 168 sites and one defect, 8.9 Å from its images. Its size is fixed, as are the atoms at its second boundary, 13.9 Å away. The perfect crystal's cell has 108 sites, and meshes that are about as dense. A learned potential proposed the defect's forms and the hops between them, some of several atoms at once, within about 4.5 Å of the boundary. An optimiser of ours then relaxed on r²SCAN's forces the forms that might be lowest, and the forms and saddles of the lowest routes, aiming at 0.03 eV/Å, on 5 k-points and with a Gaussian smearing of 0.25 eV. Those runs had no spin. It passed by those of the host's hops that the potential, corrected by the case's DFT results, put about 0.3 eV or more under their route's top. Hops in which atoms pass from site to site in a ring round the cell were left out. Each relaxed hop was traced from end to end, in steps that move no atom by more than about 1 Å, so a short one may have no points but its ends and its top. No frequencies were calculated. Each energy is a single point on 24 k-points, with a search for lower electronic states, extrapolated from a smearing of 0.15 eV. There the program solves a few k-points and interpolates to the rest, and the search's trials take a coarser mesh. The other methods are such single points on r²SCAN's deciding structures, on 24 k-points, scaled to their own volume of Rh: PBEsol (360 eV, lengths × 0.9943) and RPBE (360 eV, lengths × 1.0142). Lengths, charges and moments are r²SCAN's. A route is a chain of hops that carries Mg on without end, at least partly along the named direction, and its migration barrier is its highest point over that defect's lowest form. A guest and its vacancy or extra atom travel together, within about half the cell's width, so routes on which they part are left out. Each activation energy counts from the lowest state in its own cell, so where the boundary binds the mover it can have a higher one than the crystal and still carry more. An activation energy adds the cost of forming that defect from the lowest state of Mg in the same cell, with the host's atoms taken from or given to the perfect crystal.", "known_errors": "In random cases without a gap, a second search, twice as hard and on another potential, changed the easiest direction's value by 0.03 eV on average (2% of the mean value), and by over 0.1 eV in 4 of 32, and the other direction's by 0.02 eV on average (1% of the mean value), and by over 0.1 eV in 3 of 32. In tests, mostly of metals' grain boundaries, a new search in a cell of about twice the area changed the easiest direction's value by 0.15 eV on average (8% of the mean value), and by over 0.1 eV in 7 of 12, and the other direction's by 0.13 eV on average (6% of the mean value), and by over 0.1 eV in 3 of 11. One ordered boundary or interface at 0 K isn't a real one, which is more disordered and has many routes.", "lab_check": "This sort missed its lab check, of activation energies in metals. Differences between guests in one metal were off by 0.41 eV, or 148% of their measured size. Differences between metals' self-diffusion were off by 0.50 eV, or 54% of their measured size. Most guests' measurements are of the triple product, which includes segregation, and were compared with the route's top over the guest in the perfect crystal. The median of three of our higher-energy boundaries stood for a polycrystal. Each was taken in its easiest direction, though a real polycrystal needs the harder ones too.", "clean_boundary": {"method": "r²SCAN", "crystal": "fcc", "sigma": 11, "disorientation_deg": 50.48, "energy_J_m2": 0.515, "excess_volume_A": 0.12, "work_of_separation_J_m2": 4.86, "roomiest_hole_radius_A": 2.05, "roomiest_hole_radius_in_the_bulk_A": 1.9, "repeat_in_coincidence_cells": 1, "found_by": "A search of 3,020 trials on interatomic potentials, ranked by the learned PET-MAD, varied the grains' slide, the boundary's number of atoms and its repeat, at the crystal's composition. r²SCAN relaxed the lowest candidates, and this is the lowest of those that ended soundly, or the simplest that ties with it."}, "in_the_perfect_crystal": [{"defect": "Mg on a site", "searched": {"PET-MAD": {"starts": 5, "forms": 1}, "r²SCAN": {"forms": 1}}, "forms": [{"form": "A", "Mg": {"neighbours_A": {"Rh": [2.7, 2.7, 2.7, 2.7, 2.7, 2.7, 2.7, 2.7, 2.7, 2.7, 2.7, 2.7]}, "next_atom_beyond_those_A": 3.78, "Voronoi_volume_A3": 14.0, "from_the_nearest_Rh_site_A": 0.0, "Bader_charge_e": 1.62}, "over_the_lowest_form_eV": {"r²SCAN": 0.0}}], "lowest_form_over_the_lowest_state_of_Mg_here_eV": {"r²SCAN": 0.0, "PBEsol": 0.0, "RPBE": 0.0}}, {"defect": "Mg in place of Rh, with one Rh vacancy", "searched": {"PET-MAD": {"starts": 20, "forms": 7, "paths": 19}, "r²SCAN": {"forms": 6, "paths": 2, "further_tops_looked_at": 5}}, "forms": [{"form": "A", "Mg": {"neighbours_A": {"Rh": [2.69, 2.69, 2.69, 2.69, 2.71, 2.71, 2.72, 2.72, 2.72, 2.72, 2.73, 2.76]}, "next_atom_beyond_those_A": 3.75, "Voronoi_volume_A3": 14.1, "from_the_nearest_Rh_site_A": 0.04, "Bader_charge_e": 1.62}, "emptiest_Rh_site_before_it_was_emptied": {"neighbours_A": {"Rh": [2.69, 2.69, 2.69, 2.69, 2.69, 2.69, 2.69, 2.69, 2.69, 2.69, 2.69, 2.69]}, "next_atom_beyond_those_A": 3.8, "Voronoi_volume_A3": 13.7}, "nearest_atom_to_that_site_now_A": 2.61, "Mg_to_that_A": 5.33, "over_the_lowest_form_eV": {"r²SCAN": 0.0}}, {"form": "B", "Mg": {"neighbours_A": {"Rh": [2.66, 2.66, 2.66, 2.66, 2.69, 2.69, 2.76, 2.76, 2.76, 2.76, 2.82]}, "next_atom_beyond_those_A": 3.65, "Voronoi_volume_A3": 15.4, "from_the_nearest_Rh_site_A": 0.14, "Bader_charge_e": 1.61}, "emptiest_Rh_site_before_it_was_emptied": {"neighbours_A": {"Rh": [2.69, 2.69, 2.69, 2.69, 2.69, 2.69, 2.69, 2.69, 2.69, 2.69, 2.69, 2.69]}, "next_atom_beyond_those_A": 3.8, "Voronoi_volume_A3": 13.7}, "nearest_atom_to_that_site_now_A": 2.55, "Mg_to_that_A": 2.55, "over_the_lowest_form_eV": {"r²SCAN": 0.04}}, {"form": "C", "Mg": {"neighbours_A": {"Rh": [2.7, 2.7, 2.7, 2.7, 2.7, 2.7, 2.7, 2.7, 2.7, 2.7, 2.71, 2.71]}, "next_atom_beyond_those_A": 3.78, "Voronoi_volume_A3": 14.0, "from_the_nearest_Rh_site_A": 0.0, "Bader_charge_e": 1.62}, "emptiest_Rh_site_before_it_was_emptied": {"neighbours_A": {"Rh": [2.69, 2.69, 2.69, 2.69, 2.69, 2.69, 2.69, 2.69, 2.69, 2.69, 2.69, 2.69]}, "next_atom_beyond_those_A": 3.8, "Voronoi_volume_A3": 13.7}, "nearest_atom_to_that_site_now_A": 2.64, "Mg_to_that_A": 6.58, "over_the_lowest_form_eV": {"r²SCAN": 0.08}}, {"form": "D", "Mg": {"neighbours_A": {"Rh": [2.69, 2.69, 2.7, 2.7, 2.7, 2.71, 2.71, 2.71, 2.71, 2.71, 2.72, 2.72]}, "next_atom_beyond_those_A": 3.78, "Voronoi_volume_A3": 14.0, "from_the_nearest_Rh_site_A": 0.01, "Bader_charge_e": 1.61}, "emptiest_Rh_site_before_it_was_emptied": {"neighbours_A": {"Rh": [2.69, 2.69, 2.69, 2.69, 2.69, 2.69, 2.69, 2.69, 2.69, 2.69, 2.69, 2.69]}, "next_atom_beyond_those_A": 3.8, "Voronoi_volume_A3": 13.7}, "nearest_atom_to_that_site_now_A": 2.63, "Mg_to_that_A": 4.65, "over_the_lowest_form_eV": {"r²SCAN": 0.08}}], "lowest_form_over_the_lowest_state_of_Mg_here_eV": {"r²SCAN": 1.74, "PBEsol": 1.97, "RPBE": 1.64}, "main_hops": [{"hop": 1, "between_forms": ["B", "B"], "atoms_that_move_A": [["Mg", 2.4]], "Mg_at_the_top": {"neighbours_A": {"Rh": [2.46, 2.46, 2.46, 2.47]}, "next_atom_beyond_those_A": 2.95, "Voronoi_volume_A3": 17.4, "Bader_charge_e": 1.6}, "top_over_its_two_ends_eV": {"r²SCAN": [0.67, 0.67]}, "top_over_the_lowest_form_eV": {"r²SCAN": 0.71}}, {"hop": 2, "between_forms": ["B", "D"], "atoms_that_move_A": [["Rh", 2.59]], "Rh_at_the_top": {"neighbours_A": {"Rh": [2.46, 2.46, 2.47, 2.47, 2.87, 2.91, 2.93, 2.93]}, "next_atom_beyond_those_A": 3.41, "Voronoi_volume_A3": 17.2, "Bader_charge_e": 0.05}, "top_over_its_two_ends_eV": {"r²SCAN": [1.81, 1.77]}, "top_over_the_lowest_form_eV": {"r²SCAN": 1.85}}], "lowest_route_in_any_direction": {"hops_in_a_repeat": 7, "repeat_A": 2.69, "highest_hop": 2, "migration_barrier_eV": {"r²SCAN": 1.85, "PBEsol": 1.95, "RPBE": 1.68}}}, {"defect": "Mg as an interstitial, or on a site beside an interstitial Rh atom", "not_calculated": "The learned potential put this defect's forms, and any routes that it found, over 1 eV above another's."}], "at_the_boundary": [{"defect": "Mg on a site", "searched": {"PET-MAD": {"starts": 20, "forms": 4}, "r²SCAN": {"forms": 4}}, "forms": [{"form": "A", "Mg": {"height_A": 0.0, "neighbours_A": {"Rh": [2.72, 2.72, 2.73, 2.73, 2.73, 2.73, 2.73, 2.73, 2.8, 2.8, 2.8, 2.8]}, "next_atom_beyond_those_A": 3.78, "Voronoi_volume_A3": 14.9, "from_the_nearest_Rh_site_A": 0.05, "Bader_charge_e": 1.61}, "over_the_lowest_form_eV": {"r²SCAN": 0.0}}, {"form": "B", "Mg": {"height_A": 1.23, "neighbours_A": {"Rh": [2.53, 2.68, 2.68, 2.69, 2.69, 2.7, 2.72, 2.72, 2.74, 2.75, 2.75]}, "next_atom_beyond_those_A": 3.66, "Voronoi_volume_A3": 14.5, "from_the_nearest_Rh_site_A": 0.04, "Bader_charge_e": 1.61}, "over_the_lowest_form_eV": {"r²SCAN": 0.09}}], "lowest_form_over_the_lowest_state_of_Mg_here_eV": {"r²SCAN": 0.0, "PBEsol": 0.0, "RPBE": 0.0}}, {"defect": "Mg in place of Rh, with one Rh vacancy", "searched": {"PET-MAD": {"starts": 103, "forms": 78, "paths": 273}, "r²SCAN": {"forms": 12, "paths": 13, "further_tops_looked_at": 9}}, "forms": [{"form": "A", "Mg": {"height_A": 0.5, "neighbours_A": {"Rh": [2.57, 2.64, 2.64, 2.8, 2.8, 2.93, 2.93, 3.07, 3.19, 3.19]}, "next_atom_beyond_those_A": 3.28, "Voronoi_volume_A3": 18.2, "from_the_nearest_Rh_site_A": 0.77, "Bader_charge_e": 1.62}, "emptiest_Rh_site_before_it_was_emptied": {"height_A": 1.27, "neighbours_A": {"Rh": [2.53, 2.65, 2.65, 2.65, 2.65, 2.66, 2.69, 2.69, 2.74, 2.74, 2.74]}, "next_atom_beyond_those_A": 3.69, "Voronoi_volume_A3": 14.1}, "nearest_atom_to_that_site_now_A": 1.77, "Mg_to_that_A": 1.77, "over_the_lowest_form_eV": {"r²SCAN": 0.0}}, {"form": "B", "Mg": {"height_A": 1.22, "neighbours_A": {"Rh": [2.52, 2.61, 2.61, 2.68, 2.69, 2.74, 2.79, 2.8, 2.85, 2.93]}, "next_atom_beyond_those_A": 3.38, "Voronoi_volume_A3": 16.1, "from_the_nearest_Rh_site_A": 0.24, "Bader_charge_e": 1.6}, "emptiest_Rh_site_before_it_was_emptied": {"height_A": 1.27, "neighbours_A": {"Rh": [2.53, 2.65, 2.65, 2.65, 2.65, 2.66, 2.69, 2.69, 2.74, 2.74, 2.74]}, "next_atom_beyond_those_A": 3.69, "Voronoi_volume_A3": 14.1}, "nearest_atom_to_that_site_now_A": 2.4, "Mg_to_that_A": 2.45, "over_the_lowest_form_eV": {"r²SCAN": 0.41}}, {"form": "C", "Mg": {"height_A": 0.04, "neighbours_A": {"Rh": [2.69, 2.69, 2.7, 2.73, 2.73, 2.75, 2.76, 2.77, 2.77, 2.78, 2.78]}, "next_atom_beyond_those_A": 3.77, "Voronoi_volume_A3": 15.7, "from_the_nearest_Rh_site_A": 0.06, "Bader_charge_e": 1.6}, "emptiest_Rh_site_before_it_was_emptied": {"height_A": 1.27, "neighbours_A": {"Rh": [2.53, 2.65, 2.65, 2.65, 2.65, 2.66, 2.69, 2.69, 2.74, 2.74, 2.74]}, "next_atom_beyond_those_A": 3.69, "Voronoi_volume_A3": 14.1}, "nearest_atom_to_that_site_now_A": 2.44, "Mg_to_that_A": 2.7, "over_the_lowest_form_eV": {"r²SCAN": 0.51}}, {"form": "D", "Mg": {"height_A": 1.23, "neighbours_A": {"Rh": [2.53, 2.67, 2.68, 2.68, 2.69, 2.69, 2.71, 2.72, 2.74, 2.75, 2.75]}, "next_atom_beyond_those_A": 3.65, "Voronoi_volume_A3": 14.4, "from_the_nearest_Rh_site_A": 0.04, "Bader_charge_e": 1.6}, "emptiest_Rh_site_before_it_was_emptied": {"height_A": 1.27, "neighbours_A": {"Rh": [2.53, 2.65, 2.65, 2.65, 2.65, 2.66, 2.69, 2.69, 2.74, 2.74, 2.74]}, "next_atom_beyond_those_A": 3.69, "Voronoi_volume_A3": 14.1}, "nearest_atom_to_that_site_now_A": 2.39, "Mg_to_that_A": 3.68, "over_the_lowest_form_eV": {"r²SCAN": 0.6}}, {"form": "E", "Mg": {"height_A": 1.23, "neighbours_A": {"Rh": [2.53, 2.68, 2.68, 2.69, 2.69, 2.69, 2.73, 2.74, 2.74, 2.75, 2.75]}, "next_atom_beyond_those_A": 3.66, "Voronoi_volume_A3": 14.5, "from_the_nearest_Rh_site_A": 0.04, "Bader_charge_e": 1.61}, "emptiest_Rh_site_before_it_was_emptied": {"height_A": 0.0, "neighbours_A": {"Rh": [2.69, 2.69, 2.72, 2.72, 2.72, 2.72, 2.74, 2.74, 2.74, 2.74, 2.74, 2.74]}, "next_atom_beyond_those_A": 3.84, "Voronoi_volume_A3": 14.5}, "nearest_atom_to_that_site_now_A": 2.65, "Mg_to_that_A": 4.68, "over_the_lowest_form_eV": {"r²SCAN": 0.81}}, {"form": "F", "Mg": {"height_A": 1.18, "neighbours_A": {"Rh": [2.52, 2.66, 2.67, 2.69, 2.7, 2.72, 2.74, 2.77, 2.78, 2.79]}, "next_atom_beyond_those_A": 3.52, "Voronoi_volume_A3": 15.9, "from_the_nearest_Rh_site_A": 0.14, "Bader_charge_e": 1.6}, "emptiest_Rh_site_before_it_was_emptied": {"height_A": 0.0, "neighbours_A": {"Rh": [2.69, 2.69, 2.72, 2.72, 2.72, 2.72, 2.74, 2.74, 2.74, 2.74, 2.74, 2.74]}, "next_atom_beyond_those_A": 3.84, "Voronoi_volume_A3": 14.5}, "nearest_atom_to_that_site_now_A": 2.61, "Mg_to_that_A": 2.61, "over_the_lowest_form_eV": {"r²SCAN": 0.83}}], "lowest_form_over_the_lowest_state_of_Mg_here_eV": {"r²SCAN": 1.09, "PBEsol": 1.23, "RPBE": 1.01}, "main_hops": [{"hop": 1, "between_forms": ["B", "B"], "atoms_that_move_A": [["Mg", 2.21]], "Mg_at_the_top": {"height_A": 1.07, "neighbours_A": {"Rh": [2.48, 2.5, 2.55, 2.65, 2.65, 2.91, 2.91, 3.0, 3.0]}, "next_atom_beyond_those_A": 3.54, "Voronoi_volume_A3": 17.2, "Bader_charge_e": 1.6}, "top_over_its_two_ends_eV": {"r²SCAN": [0.17, 0.17]}, "top_over_the_lowest_form_eV": {"r²SCAN": 0.58}}, {"hop": 2, "between_forms": ["B", "D"], "atoms_that_move_A": [["Rh", 2.26]], "Rh_at_the_top": {"height_A": 0.03, "neighbours_A": {"Rh": [2.46, 2.56, 2.58, 2.84, 2.87, 2.93], "Mg": [2.91]}, "next_atom_beyond_those_A": 3.24, "Voronoi_volume_A3": 18.0, "Bader_charge_e": -0.01}, "top_over_its_two_ends_eV": {"r²SCAN": [0.81, 0.62]}, "top_over_the_lowest_form_eV": {"r²SCAN": 1.22}}, {"hop": 3, "between_forms": ["A", "D"], "atoms_that_move_A": [["Rh", 2.6]], "Rh_at_the_top": {"height_A": 1.04, "neighbours_A": {"Rh": [2.47, 2.54, 2.56, 2.68, 2.73, 2.89, 2.98], "Mg": [2.51]}, "next_atom_beyond_those_A": 3.22, "Voronoi_volume_A3": 16.7, "Bader_charge_e": -0.16}, "top_over_its_two_ends_eV": {"r²SCAN": [1.32, 0.72]}, "top_over_the_lowest_form_eV": {"r²SCAN": 1.32}}, {"hop": 4, "between_forms": ["C", "F"], "atoms_that_move_A": [["Mg", 2.57]], "Mg_at_the_top": {"height_A": 0.72, "neighbours_A": {"Rh": [2.44, 2.46, 2.46, 2.57, 2.85, 2.86, 2.89]}, "next_atom_beyond_those_A": 3.38, "Voronoi_volume_A3": 17.9, "Bader_charge_e": 1.59}, "top_over_its_two_ends_eV": {"r²SCAN": [0.91, 0.59]}, "top_over_the_lowest_form_eV": {"r²SCAN": 1.42}}, {"hop": 5, "between_forms": ["one that isn't listed", "E"], "atoms_that_move_A": [["Rh", 2.7]], "Rh_at_the_top": {"height_A": 0.69, "neighbours_A": {"Rh": [2.34, 2.47, 2.48]}, "next_atom_beyond_those_A": 2.81, "Voronoi_volume_A3": 18.0, "Bader_charge_e": 0.1}, "top_over_the_lowest_form_eV": {"r²SCAN": 2.04}}, {"hop": 6, "between_forms": ["one that isn't listed", "one that isn't listed"], "atoms_that_move_A": [["Rh", 2.54]], "Rh_at_the_top": {"height_A": 1.64, "neighbours_A": {"Rh": [2.44, 2.45, 2.48, 2.55, 2.74, 2.89, 3.04]}, "next_atom_beyond_those_A": 3.08, "Voronoi_volume_A3": 17.2, "Bader_charge_e": 0.06}, "top_over_the_lowest_form_eV": {"r²SCAN": 2.13}}, {"hop": 7, "between_forms": ["B", "E"], "atoms_that_move_A": [["Rh", 2.67]], "Rh_at_the_top": {"height_A": 0.75, "neighbours_A": {"Rh": [2.41, 2.42, 2.44, 2.62, 2.78, 2.81, 2.84]}, "next_atom_beyond_those_A": 3.35, "Voronoi_volume_A3": 17.4, "Bader_charge_e": 0.02}, "top_over_its_two_ends_eV": {"r²SCAN": [1.73, 1.33]}, "top_over_the_lowest_form_eV": {"r²SCAN": 2.14}}, {"hop": 8, "between_forms": ["one that isn't listed", "one that isn't listed"], "atoms_that_move_A": [["Rh", 2.56]], "Rh_at_the_top": {"height_A": 1.74, "neighbours_A": {"Rh": [2.47, 2.48, 2.5, 2.5]}, "next_atom_beyond_those_A": 2.83, "Voronoi_volume_A3": 16.9, "Bader_charge_e": 0.04}, "top_over_the_lowest_form_eV": {"r²SCAN": 2.15}}], "lowest_route_along_[1-10]": {"hops_in_a_repeat": 5, "repeat_A": {"[1-10]": 2.69, "[33-2]": 0.0}, "highest_hop": 3, "migration_barrier_eV": {"r²SCAN": 1.32, "PBEsol": 1.43, "RPBE": 1.24}}, "lowest_route_along_[33-2]": {"hops_in_a_repeat": 13, "repeat_A": {"[1-10]": 1.34, "[33-2]": 4.46}, "highest_hop": 8, "migration_barrier_eV": {"r²SCAN": 2.15, "PBEsol": 2.3, "RPBE": 1.96}}}, {"defect": "Mg as an interstitial, or on a site beside an interstitial Rh atom", "not_calculated": "The learned potential put this defect's forms, and any routes that it found, over 1 eV above another's."}], "result": {"in the perfect crystal": {"carried_in_r²SCAN_by": "Mg in place of Rh, with one Rh vacancy", "activation_energy_eV": {"r²SCAN": 3.59, "PBEsol": 3.92, "RPBE": 3.31}}, "along [1-10]": {"carried_in_r²SCAN_by": "Mg in place of Rh, with one Rh vacancy", "activation_energy_eV": {"r²SCAN": 2.42, "PBEsol": 2.66, "RPBE": 2.25}}, "along [33-2]": {"carried_in_r²SCAN_by": "Mg in place of Rh, with one Rh vacancy", "activation_energy_eV": {"r²SCAN": 3.24, "PBEsol": 3.53, "RPBE": 2.97}}, "segregation_energy_eV_negative_if_bound": {"r²SCAN": -0.2, "PBEsol": -0.23, "RPBE": -0.21}, "easiest_top_over_the_lowest_state_in_the_perfect_crystal_eV": {"r²SCAN": 2.22, "PBEsol": 2.43, "RPBE": 2.04}, "easiest_direction_less_the_perfect_crystal_eV": {"r²SCAN": -1.18, "PBEsol": -1.26, "RPBE": -1.07}, "agreement": "The methods agree on the sign. In r²SCAN, PBEsol and RPBE the activation energy is lower along the boundary. They span 0.19 eV, or 15% of the largest.", "with_the_segregation_energy_counted": {"about": "That difference plus the segregation energy is the change in the activation energy of the flux of Mg, while it's dilute and in equilibrium with the perfect crystal. A strongly bound one soon fills its sites, and then gains less.", "easiest_direction_less_the_perfect_crystal_eV": {"r²SCAN": -1.38, "PBEsol": -1.49, "RPBE": -1.27}, "agreement": "The methods agree on the sign. In r²SCAN, PBEsol and RPBE that flux has a lower activation energy along the boundary. They span 0.22 eV, or 15% of the largest."}, "log10_rates": {"about": "The common logarithm of (kT/h) exp(−E/kT), per second, with that activation energy as E. The prefactor is assumed, and entropies and correlation are left out, so it may be off by a few powers of ten.", "at_100_C": {"easiest direction": {"r²SCAN": -19.8, "PBEsol": -23.0, "RPBE": -17.5, "spread": 5.5}, "perfect crystal": {"r²SCAN": -35.6, "PBEsol": -40.1, "RPBE": -31.8, "spread": 8.3}}, "at_400_C": {"easiest direction": {"r²SCAN": -5.0, "PBEsol": -6.8, "RPBE": -3.7, "spread": 3.1}, "perfect crystal": {"r²SCAN": -13.7, "PBEsol": -16.2, "RPBE": -11.6, "spread": 4.6}}}}, "structures": {"of": "Mg in place of Rh, with one Rh vacancy, at the boundary, relaxed in r²SCAN", "cell_A": [[9.4061, 4.4566, 0.0], [0.0, 8.9132, 0.0], [0.0, 0.0, 27.7499]], "boundary_at_z_A": 13.87, "symbols": "Rh Rh Rh Rh Rh Rh Rh Rh Rh Rh Rh Rh Rh Rh Rh Rh Rh Rh Rh Rh Rh Rh Rh Rh Rh Rh Rh Rh Rh Rh Rh Rh Rh Rh Rh Rh Rh Rh Rh Rh Rh Rh Rh Rh Rh Rh Rh Rh Rh Rh Rh Rh Rh Rh Rh Rh Rh Rh Rh Rh Rh Rh Rh Rh Rh Rh Rh Rh Rh Rh Rh Rh Rh Rh Rh Rh Rh Rh Rh Rh Rh Rh Rh Rh Rh Rh Rh Rh Rh Rh Rh Rh Rh Rh Rh Rh Rh Rh Rh Rh Rh Rh Rh Rh Rh Rh Rh Rh Rh Rh Rh Rh Rh Rh Rh Rh Rh Rh Rh Rh Rh Rh Rh Rh Rh Rh Rh Rh Rh Rh Rh Rh Rh Rh Rh Rh Rh Rh Rh Rh Rh Rh Rh Rh Rh Rh Rh Rh Rh Rh Rh Rh Rh Rh Rh Rh Rh Rh Rh Rh Rh Rh Rh Rh Rh Rh Mg", "lowest_form_A": [[1.34, 3.24, 0.0], [2.69, 1.21, 1.27], [2.69, 1.21, 26.48], [2.69, 7.7, 0.0], [4.03, 5.67, 1.27], [4.03, 5.67, 26.48], [4.03, 12.15, 0.0], [5.38, 10.12, 1.27], [5.38, 10.12, 26.48], [5.38, 7.7, 0.0], [6.72, 5.67, 1.27], [6.72, 5.67, 26.48], [6.72, 12.15, 0.0], [8.06, 10.12, 1.27], [8.06, 10.12, 26.48], [8.06, 7.7, 0.0], [9.41, 5.67, 1.27], [9.41, 5.67, 26.48], [9.41, 12.15, 0.0], [10.75, 10.12, 1.27], [10.75, 10.12, 26.48], [2.69, 3.65, 2.33], [1.34, 1.63, 3.51], [1.34, 4.05, 4.65], [2.68, 2.03, 5.8], [1.34, 0.01, 6.95], [1.34, 2.44, 8.11], [2.68, 0.42, 9.24], [2.66, 2.84, 10.41], [1.34, 0.85, 11.6], [2.74, 1.18, 13.88], [1.34, 0.86, 16.15], [2.66, 2.84, 17.34], [2.68, 0.42, 18.51], [1.34, 2.44, 19.65], [1.34, 0.0, 20.8], [2.68, 2.03, 21.95], [1.34, 4.05, 23.1], [1.34, 1.63, 24.24], [2.69, 3.65, 25.42], [4.03, 8.11, 2.33], [2.69, 6.08, 3.51], [2.69, 8.51, 4.65], [4.03, 6.48, 5.8], [2.68, 4.46, 6.95], [2.69, 6.89, 8.09], [4.03, 4.86, 9.24], [4.03, 7.29, 10.37], [2.67, 5.25, 11.58], [2.71, 7.72, 12.6], [4.0, 5.66, 13.88], [2.71, 7.72, 15.16], [2.66, 5.24, 16.17], [4.03, 7.28, 17.38], [4.03, 4.86, 18.51], [2.69, 6.89, 19.66], [2.68, 4.46, 20.8], [4.03, 6.48, 21.95], [2.69, 8.51, 23.1], [2.69, 6.08, 24.24], [4.03, 8.1, 25.42], [5.37, 12.56, 2.33], [4.03, 10.54, 3.51], [4.03, 12.97, 4.65], [5.36, 10.94, 5.81], [4.03, 8.92, 6.94], [4.03, 11.35, 8.1], [5.37, 9.32, 9.24], [5.37, 11.75, 10.37], [4.02, 9.74, 11.55], [4.03, 12.14, 12.62], [5.38, 10.13, 13.88], [4.0, 12.15, 15.14], [4.02, 9.75, 16.2], [5.36, 11.75, 17.38], [5.37, 9.31, 18.51], [4.02, 11.35, 19.65], [4.03, 8.91, 20.81], [5.36, 10.94, 21.94], [4.03, 12.97, 23.1], [4.03, 10.54, 24.24], [5.37, 12.56, 25.42], [6.72, 8.11, 2.33], [5.38, 6.08, 3.51], [5.37, 8.51, 4.65], [6.72, 6.48, 5.81], [5.37, 4.46, 6.95], [5.37, 6.89, 8.09], [6.72, 4.86, 9.24], [6.72, 7.3, 10.37], [5.37, 5.27, 11.56], [5.36, 7.71, 12.61], [6.7, 5.68, 13.88], [5.38, 7.71, 15.14], [5.36, 5.27, 16.19], [6.72, 7.29, 17.38], [6.72, 4.86, 18.51], [5.38, 6.89, 19.66], [5.37, 4.46, 20.8], [6.72, 6.48, 21.94], [5.37, 8.51, 23.1], [5.38, 6.08, 24.24], [6.72, 8.11, 25.42], [8.06, 12.56, 2.33], [6.72, 10.54, 3.51], [6.72, 12.97, 4.65], [8.06, 10.94, 5.8], [6.72, 8.91, 6.95], [6.72, 11.34, 8.09], [8.06, 9.32, 9.24], [8.06, 11.75, 10.37], [6.72, 9.72, 11.56], [6.72, 12.17, 12.61], [8.08, 10.11, 13.88], [6.71, 12.17, 15.14], [6.72, 9.72, 16.19], [8.06, 11.74, 17.38], [8.06, 9.32, 18.51], [6.72, 11.34, 19.66], [6.72, 8.91, 20.8], [8.06, 10.94, 21.95], [6.72, 12.97, 23.09], [6.72, 10.54, 24.24], [8.06, 12.56, 25.42], [9.4, 8.11, 2.33], [8.06, 6.09, 3.51], [8.06, 8.51, 4.65], [9.41, 6.48, 5.8], [8.06, 4.46, 6.94], [8.06, 6.89, 8.1], [9.41, 4.87, 9.24], [9.43, 7.3, 10.41], [8.07, 5.29, 11.55], [8.06, 7.69, 12.61], [9.35, 5.63, 13.88], [8.09, 7.7, 15.14], [8.07, 5.29, 16.2], [9.43, 7.3, 17.34], [9.41, 4.87, 18.51], [8.07, 6.89, 19.65], [8.06, 4.46, 20.81], [9.41, 6.48, 21.95], [8.06, 8.51, 23.1], [8.06, 6.09, 24.24], [9.4, 8.11, 25.42], [10.75, 12.56, 2.33], [9.4, 10.54, 3.51], [9.4, 12.96, 4.65], [10.75, 10.94, 5.8], [9.41, 8.92, 6.95], [9.41, 11.34, 8.09], [10.75, 9.33, 9.26], [10.75, 11.75, 10.38], [9.42, 9.71, 11.58], [9.38, 12.17, 12.6], [10.75, 10.32, 13.89], [9.38, 12.18, 15.16], [9.43, 9.7, 16.17], [10.75, 11.76, 17.36], [10.75, 9.33, 18.48], [9.4, 11.35, 19.66], [9.41, 8.92, 20.8], [10.75, 10.94, 21.95], [9.4, 12.96, 23.1], [9.4, 10.54, 24.24], [10.75, 12.56, 25.42], [1.34, 3.35, 13.37]], "top_of_the_easiest_route_A": [[1.34, 3.24, 0.0], [2.69, 1.21, 1.27], [2.69, 1.21, 26.48], [2.69, 7.7, 0.0], [4.03, 5.67, 1.27], [4.03, 5.67, 26.48], [4.03, 12.15, 0.0], [5.38, 10.12, 1.27], [5.38, 10.12, 26.48], [5.38, 7.7, 0.0], [6.72, 5.67, 1.27], [6.72, 5.67, 26.48], [6.72, 12.15, 0.0], [8.06, 10.12, 1.27], [8.06, 10.12, 26.48], [8.06, 7.7, 0.0], [9.41, 5.67, 1.27], [9.41, 5.67, 26.48], [9.41, 12.15, 0.0], [10.75, 10.12, 1.27], [10.75, 10.12, 26.48], [2.68, 3.65, 2.33], [1.34, 1.62, 3.51], [1.33, 4.04, 4.65], [2.67, 2.01, 5.8], [1.33, -0.02, 6.95], [1.33, 2.42, 8.11], [2.67, 0.39, 9.24], [2.67, 2.81, 10.4], [1.33, 0.76, 11.55], [2.73, 1.09, 13.82], [1.38, 0.93, 16.14], [2.72, 2.88, 17.41], [2.7, 0.45, 18.52], [1.36, 2.46, 19.65], [1.36, 0.02, 20.81], [2.7, 2.04, 21.96], [1.35, 4.07, 23.1], [1.35, 1.64, 24.24], [2.69, 3.65, 25.42], [4.03, 8.1, 2.33], [2.68, 6.08, 3.51], [2.68, 8.49, 4.65], [4.02, 6.47, 5.8], [2.67, 4.44, 6.95], [2.67, 6.86, 8.09], [4.01, 4.84, 9.25], [4.0, 7.26, 10.37], [2.68, 5.22, 11.57], [2.66, 7.64, 12.61], [4.01, 5.62, 13.91], [2.72, 7.74, 15.15], [2.72, 5.37, 16.29], [4.06, 7.35, 17.39], [4.07, 4.9, 18.52], [2.7, 6.92, 19.66], [2.7, 4.48, 20.81], [4.04, 6.5, 21.95], [2.7, 8.52, 23.1], [2.69, 6.09, 24.24], [4.03, 8.11, 25.42], [5.37, 12.56, 2.33], [4.03, 10.53, 3.51], [4.02, 12.95, 4.65], [5.36, 10.93, 5.8], [4.01, 8.9, 6.94], [4.02, 11.32, 8.09], [5.35, 9.29, 9.24], [5.33, 11.73, 10.4], [4.0, 9.7, 11.56], [3.98, 12.11, 12.78], [5.39, 10.13, 13.88], [2.37, 12.27, 14.92], [4.04, 9.81, 16.17], [5.37, 11.78, 17.36], [5.39, 9.36, 18.51], [4.05, 11.37, 19.66], [4.04, 8.94, 20.81], [5.38, 10.96, 21.96], [4.04, 12.98, 23.1], [4.04, 10.55, 24.24], [5.38, 12.57, 25.42], [6.71, 8.1, 2.33], [5.37, 6.08, 3.51], [5.36, 8.5, 4.65], [6.71, 6.47, 5.8], [5.36, 4.44, 6.95], [5.35, 6.87, 8.09], [6.69, 4.83, 9.25], [6.69, 7.26, 10.37], [5.34, 5.23, 11.58], [5.33, 7.67, 12.62], [6.7, 5.64, 13.89], [5.39, 7.72, 15.14], [5.38, 5.27, 16.2], [6.74, 7.31, 17.37], [6.75, 4.87, 18.51], [5.4, 6.92, 19.66], [5.39, 4.48, 20.81], [6.74, 6.5, 21.94], [5.38, 8.52, 23.1], [5.38, 6.09, 24.24], [6.72, 8.11, 25.42], [8.06, 12.56, 2.33], [6.71, 10.53, 3.51], [6.71, 12.95, 4.65], [8.05, 10.92, 5.8], [6.7, 8.9, 6.94], [6.7, 11.32, 8.09], [8.04, 9.3, 9.24], [8.03, 11.74, 10.37], [6.69, 9.7, 11.56], [6.69, 12.13, 12.63], [8.07, 10.09, 13.88], [6.7, 12.17, 15.15], [6.72, 9.75, 16.2], [8.08, 11.75, 17.37], [8.07, 9.33, 18.5], [6.73, 11.37, 19.66], [6.73, 8.94, 20.81], [8.07, 10.96, 21.94], [6.73, 12.98, 23.1], [6.72, 10.55, 24.24], [8.06, 12.57, 25.42], [9.4, 8.1, 2.33], [8.06, 6.08, 3.51], [8.05, 8.5, 4.65], [9.4, 6.47, 5.8], [8.05, 4.44, 6.94], [8.04, 6.86, 8.08], [9.39, 4.84, 9.24], [9.37, 7.26, 10.36], [8.05, 5.26, 11.56], [7.99, 7.67, 12.62], [9.37, 5.64, 13.87], [8.1, 7.71, 15.14], [8.09, 5.29, 16.19], [9.45, 7.32, 17.35], [9.43, 4.89, 18.5], [8.08, 6.92, 19.65], [8.08, 4.48, 20.81], [9.42, 6.5, 21.95], [8.07, 8.52, 23.1], [8.07, 6.1, 24.24], [9.41, 8.11, 25.42], [10.74, 12.56, 2.33], [9.4, 10.53, 3.51], [9.4, 12.95, 4.65], [10.74, 10.92, 5.8], [9.39, 8.89, 6.95], [9.38, 11.32, 8.09], [10.73, 9.29, 9.26], [10.72, 11.7, 10.37], [9.37, 9.72, 11.55], [9.38, 12.13, 12.62], [10.76, 10.14, 13.92], [9.42, 12.17, 15.15], [9.45, 9.71, 16.19], [10.77, 11.8, 17.37], [10.75, 9.35, 18.52], [9.42, 11.37, 19.66], [9.42, 8.94, 20.81], [10.76, 10.96, 21.95], [9.41, 12.98, 23.1], [9.41, 10.55, 24.24], [10.75, 12.57, 25.42], [1.21, 3.21, 12.7]]}, "run_times": ["search for forms and paths on the learned potential PET-MAD, 14 runs (107 to 168 atoms): 2 to 2,742 s each on 8 vCPUs (AMD EPYC, Intel Xeon).", "search for forms and paths on the learned potential PET-MAD, 2 runs (167 to 169 atoms): 1,131 to 6,348 s each on 16 vCPUs (AMD EPYC, Intel Xeon).", "force constants on the learned potential PET-MAD, from which DFT's optimiser starts, 12 runs (167 to 168 atoms): 47 to 175 s each on 8 vCPUs (AMD EPYC, Intel Xeon).", "r²SCAN relaxations of forms, paths and saddles in the DFT code, 13 runs (167 to 168 atoms): 13 to 100 s each on one H100.", "r²SCAN single point, with a search for lower electronic states, in the DFT code, 23 runs (107 to 168 atoms): 33 to 85 s each on one H100.", "PBEsol stresses of the perfect crystal, for its lattice, in the DFT code (1 atoms): 6 s on 16 vCPUs (AMD EPYC).", "PBEsol single point, with a search for lower electronic states, in the DFT code, 6 runs (167 to 168 atoms): 30 to 45 s each on one H100.", "RPBE stresses of the perfect crystal, for its lattice, in the DFT code (1 atoms): 5 s on 16 vCPUs (AMD EPYC).", "RPBE single point, with a search for lower electronic states, in the DFT code, 5 runs (167 to 168 atoms): 35 to 41 s each on one H100.", "r²SCAN single point, with a search for lower electronic states, in the DFT code, 2 runs (108 to 168 atoms): 39 to 84 s each on one H200.", "RPBE single point, with a search for lower electronic states, in the DFT code (168 atoms): 39 s on one H200.", "r²SCAN relaxations of forms, paths and saddles in the DFT code, 8 runs (107 to 108 atoms): 243 to 603 s each on 8 vCPUs (AMD EPYC, AMD EPYC 9755, Intel Xeon, Intel Xeon 6975P-C).", "PBEsol single point, with a search for lower electronic states, in the DFT code, 5 runs (107 to 108 atoms): 139 to 614 s each on 8 vCPUs (AMD EPYC, AMD EPYC 9755, Intel Xeon Platinum 8488C).", "RPBE single point, with a search for lower electronic states, in the DFT code, 5 runs (107 to 108 atoms): 259 to 906 s each on 8 vCPUs (AMD EPYC, AMD EPYC 9755, Intel Xeon, Intel Xeon 6975P-C)."]}